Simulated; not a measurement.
{"series": "Adsorption of the compounds MI4 on TiN(111), with a full layer of NH in the places of the next N", "what_changes": "the central atom M", "about": "These values are gathered from the members' own records, and the series may have further members that aren't given here. A pair of members is compared in the methods that have both. The methods disagree on it if two put it in opposite orders, each by more than any stated margin, and it's otherwise too close to tell if one is within that margin. Signs are counted likewise. A percentage is null where the mean size is within the margin. Agreement between methods doesn't show that they're right.", "quantities": [{"quantity": "adsorption energy, in eV", "methods_and_checks": ["Plane-wave PAW DFT, with one adsorbate in a periodic slab's cell. A learned potential proposed the poses, r²SCAN+rVV10 relaxed the best, and the other functionals took its lowest structure, which they relaxed again on metals and left as it was elsewhere, so another form may be lower in them. Each value is for the lowest structure found in which the adsorbate stays whole, counted from the clean slab and the free adsorbate, and is negative for binding. A member that reacted in every start, or in effect in its lowest structure, is missing. Reactions weren't searched for and no barrier was calculated, so a member with no remark on a lower product may be only metastable too. Members can also differ in their cell, as each one's coverage shows, and unlike surfaces in their slab's thickness and in how fully they're ended."], "members": [{"member": "SiI4", "note": "1.1 per nm²; hydrogen-bonded; its class is unchecked against measurements", "r²SCAN+rVV10": -0.8, "rev-vdW-DF2": -0.79, "vdW-DF2": -0.95}, {"member": "TiI4", "note": "1.1 per nm²; hydrogen-bonded; its class is unchecked against measurements", "r²SCAN+rVV10": -1.42, "rev-vdW-DF2": -1.1, "vdW-DF2": -1.12}, {"member": "HfI4", "note": "1.1 per nm²; Hf bonded to the surface's N at 2.24 Å, hydrogen-bonded; its class is unchecked against measurements", "r²SCAN+rVV10": -1.91, "rev-vdW-DF2": -1.71, "vdW-DF2": -0.58}], "agreement": {"margin": 0.05, "all methods": {"on_each_member's_sign": {"agree": 3, "disagree": 0}, "on_each_pair's_order": {"agree": 1, "disagree": 2}}, "rev-vdW-DF2 against r²SCAN+rVV10": {"on_each_member's_sign": {"agree": 3, "disagree": 0}, "on_each_pair's_order": {"agree": 3, "disagree": 0}, "mean_difference": 0.177, "mean_absolute_difference_as_percent_of_the_mean_size": 12.8, "mean_absolute_difference_in_changes_between_members_as_percent_of_their_mean_size": 27.9}, "vdW-DF2 against r²SCAN+rVV10": {"on_each_member's_sign": {"agree": 3, "disagree": 0}, "on_each_pair's_order": {"agree": 1, "disagree": 2}, "mean_difference": 0.493, "mean_absolute_difference_as_percent_of_the_mean_size": 43.1, "mean_absolute_difference_in_changes_between_members_as_percent_of_their_mean_size": 133.3}}}]}